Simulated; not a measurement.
{"film": "amorphous In–Zn oxide (In:Zn = 1:1)", "defect": "one H in an oxygen vacancy", "series": "Single H atoms in oxygen vacancies in amorphous In–Zn oxide (In:Zn = 1:1), from site to site", "method": "Plane-wave PAW DFT in our DFT code, at the one k-point (¼, ¼, ¼) and at the film's own fixed lattice. r²SCAN found the structures, with the middle of a smooth cutoff at 330 eV in the searches and then at 540 eV. HSE06, DD-PBE0 and HISS are single points at those structures, at 510 eV. DD-PBE0 has 1/ε∞ = 0.248 of exact exchange, by the film's calculated ε∞, and HISS is a double range-separated hybrid. An even number of electrons was relaxed without spin, and then tested for a lower magnetic state in r²SCAN, but in the hybrids only at saddles with a narrow gap. \"HSE06, relaxed\" is no single point, but has each structure converged again in HSE06. At each charge DFT relaxed starting structures about the site, and for a full shell that stayed there a learned potential proposed more. The lowest form at the site was taken, which needn't be the lowest in the cell. Where hops were searched, it then settled, step by step, into any lower minimum that it reaches with its electrons kept, either over less than 0.2 eV or, if that minimum is no hop away, by a way no higher than its lowest hop. Values are for the settled form unless they say otherwise. Only forms with the H on metal were searched, and a hydroxyl beside trapped electrons may lie lower. Further electrons count as the defect's if a metal within 4.2 Å of the H has a good share of them, so their trap may be a new bond beside it. Some starts at −1 moved metals or an O by 1 to 3 Å to make room for one, and how fast such a form arises is unknown. The learned potential followed up only the first round of those starts, and only where that gave a new or lower form. A hop moves an O or H by over 1.5 Å to another site, or changes what an H is bonded to. It keeps any trapped electrons at every minimum and saddle on its way, and in r²SCAN has a barrier back of at least 0.15 eV. Its barrier is r²SCAN's highest saddle over the start, with no zero-point energy or correction for images. Where it has several, those within 0.1 eV of that one were tested too, and some lower ones, as where its prefactor is large. Its rate adds the waiting time over any of them that lengthens the wait by a quarter or more in some method. An untested one may still be the slowest. A rate is along that one way, and counts no time in any minimum but the start. A hop's end may fall further. A single hop may be undone, so these aren't the activation energies of diffusion. Climbing-image nudged elastic bands (NEBs) ran towards the likeliest neighbouring minima. A saddle was sought at each hump, and any that converged was relaxed down both sides, until saddles, or NEBs with no hump, joined the two ends, or a few rounds had run. The lowest hops found are given, with each sort of end in turn. Rates are from harmonic transition-state theory with quantum modes and no thermal expansion, times Skodje and Truhlar's tunnelling factor for a parabolic barrier. A prefactor is one saddle's rate divided by exp(−barrier/kT), so it includes the zero-point energy, which the barrier leaves out. Every method's rate has r²SCAN's prefactor, in which any other mode within 15 cm⁻¹ of zero counts as 15. The modes are the whole cell's, at the lower cutoff. Structures and charges are r²SCAN's. In, Ga and Zn count as bonded to O within 2.65, 2.35 and 2.5 Å, and to H within 2.45, 2.2 and 2.25. A bond to O is broken or made if it passes that by 0.15 Å on both sides. Coordinates are in Å from the O, the vacant site, the H or the middle of two H.", "film's_making": "The film is modelled by 7 cubic, periodic and stoichiometric cells of 162 atoms, with no surface and no hydrogen of their own. A learned potential cooled each from a melt, at 10 K/ps from 1,900 to 700 K, at no pressure. 5 more of this film's cells were dropped for beginning to crystallise. r²SCAN relaxed the cells to zero pressure, though a cube keeps a shear stress of about 1 GPa, and aged them: it put a vacancy (neutral, and +2) or a proton at each O, or a hydride beside each metal atom, relaxed, undid that and relaxed again, and kept any form that was over 0.04 eV lower with no O–O or metal–metal bond. A wider search can still find lower ones. A sputtered or ALD film isn't made so, and its structure may differ.", "known_errors": "At 34 sites r²SCAN's search was repeated with twice the effort and another seed. Of their 50 lowest barriers, 37 stayed within 0.05 eV. The rest moved by a median of 24%, and three several-fold, mostly as the defect began in another form. At the full cutoff and with opposite finite differences, 12 hops' r²SCAN prefactors moved by 0.08 of a decade (root mean square; 20%), but the harmonic approximation itself wasn't tested. Converged again in cells eight times as large, in r²SCAN at the lower cutoff, 61 barriers moved by 0.10 eV (root mean square; 12% of their mean), and most where the defect rearranges the film widely. Nine more had saddles whose filled level lay over r²SCAN's conduction edge or within 0.3 eV of it, and at least four of those ionised. Even with their electrons kept at the defect, the nine fell by 25% on average (17% in HSE06 at those structures), and two by over 75%. At the same structures, 31 r²SCAN barriers differed in VASP by 0.05 eV (root mean square; 6%). Against the RPA at the same structures, 36 barriers of defects with H were on average 12% lower in r²SCAN, and 7 to 8% in HSE06 and DD-PBE0, while HISS's scattered by 12%. For 24 of bare vacancies, the root mean square difference was 5% in HSE06 and DD-PBE0, 10% in r²SCAN and 14% in HISS.", "lab_check": "We found no measured barrier or rate that is known to be this defect's, so these values are unchecked. Models of films' anneals and transistors' drift that were built on like calculations have missed their tests against measurements.", "cell": {"atoms": "In36 Zn36 O90", "side_Å": 12.76, "film's_density_g/cm³": 6.32}, "site": "cell 4, site 161 (InZn3), an O that was chosen at random, apart from its cell's others", "charges": [{"charge": "+1", "start": {"vacant_O_site_in_the_perfect_film": {"its_metals_(and_how_many_O_each_has)": "Zn at 1.92 Å (4 O), Zn at 1.96 Å (4 O), Zn at 2.04 Å (5 O), In at 2.21 Å (5 O)", "Bader_charge_e": -1.27, "electron's_potential_energy_over_the_mean_at_O_eV": -0.06}, "hydrogen_is": "H on metal", "hydrogen": [{"nearest_O_Å": 2.659, "its_metals": "Zn at 1.63 Å (3 O), Zn at 1.76 Å (3 O)", "Bader_charge_e": -0.44}]}, "search": "36 relaxations at neighbouring places, 28 NEBs and 26 saddles", "ionising": "It can give electrons to the conduction band, as it becomes a hydroxyl. In r²SCAN the lowest such way found has its top 1.48 eV over the start. That is only an upper bound, and has no rate, since the band lies well over its true edge at this k-point.", "hops": [{"hop": "from H on metal to a hydroxyl", "saddles_on_the_way": 1, "H_moves_Å": [2.0], "film's_change": {"furthest_move": "Zn by 0.45 Å"}, "saddle": {"its_unstable_mode_moves_most": "H", "hydrogen": [{"nearest_O_Å": 1.385, "next_O_Å": 2.62, "between_those_O_Å": 2.69, "nearest_O's_metals": "In at 2.07 Å (5 O), In at 2.18 Å (6 O), In at 2.22 Å (5 O)", "Bader_charge_e": -0.02}], "imaginary_wavenumber_cm⁻¹": 1299}, "end": {"hydrogen_is": "a hydroxyl", "hydrogen": [{"nearest_O_Å": 0.981, "next_O_Å": 2.53, "between_those_O_Å": 2.85, "nearest_O's_metals": "In at 2.10 Å (5 O), In at 2.21 Å (6 O), In at 2.38 Å (5 O)", "Bader_charge_e": 0.53}], "trapped_electrons": {"of_the_highest_filled_level": "Zn with 3 O has 16% (and gains 0.49 e), Zn with 3 O has 15% (and gains 0.48 e)", "closest_of_those_metals": "Zn–Zn at 2.61 Å, against 3.40 in the perfect film"}}, "end_over_the_start_eV": {"r²SCAN": 0.45, "HSE06": 0.46, "DD-PBE0": 0.48, "HISS": 0.76, "HSE06, relaxed": 0.46}, "barrier's_range_across_methods": {"eV": 0.38, "percent_of_their_mean": 32}, "zero-point_change_eV": -0.08, "rates": {"100 °C": {"prefactor_THz": 260.0, "log10_of_the_rate_per_second": {"r²SCAN": 0.5, "HSE06": -0.7, "DD-PBE0": -0.8, "HISS": -4.5, "HSE06, relaxed": -0.6}, "range_in_decades": 5.1, "H's_rate_over_D's": 3.9}, "250 °C": {"prefactor_THz": 77.0, "log10_of_the_rate_per_second": {"r²SCAN": 4.0, "HSE06": 3.1, "DD-PBE0": 3.0, "HISS": 0.4, "HSE06, relaxed": 3.2}, "range_in_decades": 3.6, "H's_rate_over_D's": 2.2}, "400 °C": {"prefactor_THz": 50.0, "log10_of_the_rate_per_second": {"r²SCAN": 6.0, "HSE06": 5.3, "DD-PBE0": 5.3, "HISS": 3.2, "HSE06, relaxed": 5.4}, "range_in_decades": 2.8, "H's_rate_over_D's": 1.8}}}, {"hop": "from H on metal to a hydroxyl", "saddles_on_the_way": 1, "H_moves_Å": [2.52], "film's_change": {"furthest_move": "Zn by 0.52 Å", "move_over_0.5_Å": "1 Zn", "bonds_broken": "1 Zn–O"}, "saddle": {"its_unstable_mode_moves_most": "H", "hydrogen": [{"nearest_O_Å": 1.402, "next_O_Å": 2.57, "between_those_O_Å": 3.44, "nearest_O's_metals": "Zn at 1.93 Å (4 O), Zn at 2.10 Å (4 O), In at 2.30 Å (6 O), Zn at 2.35 Å (3 O)", "Bader_charge_e": -0.01}], "imaginary_wavenumber_cm⁻¹": 1346}, "end": {"hydrogen_is": "a hydroxyl", "hydrogen": [{"nearest_O_Å": 0.984, "next_O_Å": 2.03, "between_those_O_Å": 3.01, "nearest_O's_metals": "Zn at 1.96 Å (4 O), In at 2.32 Å (6 O), Zn at 2.32 Å (3 O)", "Bader_charge_e": 0.6}], "trapped_electrons": {"of_the_highest_filled_level": "Zn with 3 O has 17% (and gains 0.51 e), Zn with 3 O has 16% (and gains 0.42 e)", "closest_of_those_metals": "Zn–Zn at 2.58 Å, against 3.40 in the perfect film"}}, "end_over_the_start_eV": {"r²SCAN": 0.61, "HSE06": 0.63, "DD-PBE0": 0.64, "HISS": 0.95}, "barrier's_range_across_methods": {"eV": 0.36, "percent_of_their_mean": 23}, "zero-point_change_eV": -0.08, "rates": {"100 °C": {"prefactor_THz": 690.0, "log10_of_the_rate_per_second": {"r²SCAN": -4.9, "HSE06": -5.9, "DD-PBE0": -6.0, "HISS": -9.7, "HSE06, relaxed": -5.8}, "range_in_decades": 4.8, "H's_rate_over_D's": 4.4}, "250 °C": {"prefactor_THz": 190.0, "log10_of_the_rate_per_second": {"r²SCAN": 0.2, "HSE06": -0.5, "DD-PBE0": -0.6, "HISS": -3.2, "HSE06, relaxed": -0.4}, "range_in_decades": 3.4, "H's_rate_over_D's": 2.2}, "400 °C": {"prefactor_THz": 130.0, "log10_of_the_rate_per_second": {"r²SCAN": 3.2, "HSE06": 2.6, "DD-PBE0": 2.5, "HISS": 0.5, "HSE06, relaxed": 2.7}, "range_in_decades": 2.7, "H's_rate_over_D's": 1.8}}, "notes": ["At the end, in r²SCAN, the highest filled level lies over the conduction edge or within 0.3 eV of it, so in a larger cell the band may take its electrons.", "At the end, relaxing in HSE06 led to another structure, with a move of 0.5 Å, so that has no value."]}, {"hop": "H moves among the metals", "saddles_on_the_way": 2, "H_moves_Å": [3.46], "film's_change": {"furthest_move": "O by 1.27 Å", "move_over_0.5_Å": "1 O", "bonds_broken": "1 Zn–O", "bonds_made": "2 Zn–O"}, "saddle": {"its_unstable_mode_moves_most": "H", "hydrogen": [{"nearest_O_Å": 2.645, "its_metals": "Zn at 1.62 Å (2 O), In at 2.43 Å (5 O)", "Bader_charge_e": -0.42}], "atoms_within_3.5_Å_of_the_moving_H_xyz": "H 0.00 0.00 0.00; Zn -0.18 -1.58 -0.30; In 1.94 1.40 0.40; Zn -1.89 0.15 -1.73; O 1.85 -0.12 1.89; Zn -2.37 0.04 1.40; O -1.86 -1.68 -1.17; Zn 0.49 -1.42 2.33; O -0.22 0.64 -2.78; O 0.49 2.77 1.06; O 0.44 -2.86 0.95; O 2.62 0.63 -1.43; O -2.03 1.98 -1.18; O -1.45 -1.04 2.69; Zn 1.57 -0.09 -2.96", "imaginary_wavenumber_cm⁻¹": 121}, "end": {"hydrogen_is": "H on metal", "hydrogen": [{"nearest_O_Å": 2.618, "Bader_charge_e": -0.42}]}, "end_over_the_start_eV": {"r²SCAN": 0.84, "HSE06": 0.98, "DD-PBE0": 0.99, "HISS": 1.14, "HSE06, relaxed": 0.98}, "barrier's_range_across_methods": {"eV": 0.09, "percent_of_their_mean": 5}, "zero-point_change_eV": -0.02, "rates": {"100 °C": {"prefactor_THz": 130.0, "log10_of_the_rate_per_second": {"r²SCAN": -8.9, "HSE06": -9.4, "DD-PBE0": -9.5, "HISS": -10.1, "HSE06, relaxed": -9.3}, "range_in_decades": 1.2, "H's_rate_over_D's": 1.3}, "250 °C": {"prefactor_THz": 130.0, "log10_of_the_rate_per_second": {"r²SCAN": -2.3, "HSE06": -2.7, "DD-PBE0": -2.7, "HISS": -3.2, "HSE06, relaxed": -2.6}, "range_in_decades": 0.8, "H's_rate_over_D's": 1.2}, "400 °C": {"prefactor_THz": 130.0, "log10_of_the_rate_per_second": {"r²SCAN": 1.3, "HSE06": 1.0, "DD-PBE0": 1.0, "HISS": 0.7, "HSE06, relaxed": 1.1}, "range_in_decades": 0.6, "H's_rate_over_D's": 1.2}}}]}], "note_on_the_runs": "A run of rough relaxations has up to four, with the time of all and the steps of the longest.", "run_times": ["rough r²SCAN relaxations of a search, in our DFT code, 9 runs (162 atoms): 312 to 559 s each on 8 vCPUs (AMD EPYC).", "rough r²SCAN bands, with their saddles and descents, in our DFT code, 28 runs (162 atoms): 108 to 1,629 s each on 8 vCPUs (AMD EPYC).", "r²SCAN saddle search and single point, in our DFT code, 4 runs (162 atoms): 279 to 374 s each on 8 vCPUs (AMD EPYC).", "single points in HSE06, DD-PBE0, HISS, with the search for lower states, in our DFT code, 6 runs (162 atoms): 36 to 47 s each on one H200.", "HSE06 saddle search and single point, in our DFT code, 3 runs (162 atoms): 38 to 43 s each on one H200.", "r²SCAN relaxation and single point, in our DFT code, 3 runs (162 atoms): 230 to 267 s each on 8 vCPUs (AMD EPYC).", "HSE06 relaxation and single point, in our DFT code, 3 runs (162 atoms): 19 to 35 s each on one H200.", "the whole cell's rough r²SCAN force constants, by finite differences, in our DFT code, 4 runs (162 atoms): 164 to 197 s each on one H200."]}